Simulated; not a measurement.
{"formula": "MoO(P2O7)", "space_group": "C2/m", "property": "Bader charges", "method": {"name": "r²SCAN+rVV10, with Bader's analysis of the density", "program": "our DFT code", "known_error": "In our tests on over 100 crystals, our DFT code's and VASP's mean charges of an element differed by 0.01 e in the median, and by about 0.3 e at most, in perchlorates, where our DFT code's match a calculation with all the electrons."}, "notes": ["Sites are numbered by element in the order of the structure's list, and are given only where an element's atoms differ by 0.05 e or more.", "A Bader charge is not an oxidation state: in a salt it's usually smaller, and in an alloy it also counts how the atoms share the space.", "Our own script averages the atoms' charges, and gives any maximum of the density on a bond between two like atoms of a non-metal or metalloid to those atoms.", "The remaining notes are on the crystal's structure and ground state.", "The gap in r²SCAN+rVV10 is typically 20 to 30% too narrow, by our tests."], "structure": {"cell": {"a": 15.203, "b": 5.151, "c": 6.902, "beta": 102.74}, "sites": [["Mo", "4i", 0.0976, 0, 0.2933], ["P", "4i", 0.3371, 0, 0.9534], ["P", "4i", 0.3421, 0, 0.3881], ["O", "4i", 0.0144, 0, 0.7583], ["O", "4i", 0.2392, 0, 0.8815], ["O", "4i", 0.2428, 0, 0.3633], ["O", "4i", 0.3747, 0, 0.1876], ["O", "8j", 0.1106, 0.2649, 0.1085], ["O", "8j", 0.1111, 0.2623, 0.5003]], "relaxed_in": "r²SCAN+rVV10", "starting_structure": "a guess, made by putting other elements into another crystal's structure, and relaxing or resizing it with learned potentials"}, "values": {"mean_charges_e": {"Mo": 2.95, "P": 3.9, "O": -1.34}, "charges_of_unlike_sites_e": {"P1": 3.87, "P2": 3.93, "O1": -0.67, "O2": -1.5, "O3": -1.51, "O4": -1.59, "O5": -1.35, "O6": -1.39}, "mean_basin_volumes_Å3": {"Mo": 8.6, "P": 2.8, "O": 14.7}}, "ground_state": {"method": "r²SCAN+rVV10", "program": "our DFT code", "energy_above_hull_meV_per_atom": 0, "magnetic_order": "none"}, "run_times": {"this_property": ["Our DFT code, r²SCAN+rVV10 single point with Bader charges (22 atoms, 144 k-points): 17 s on 16 vCPUs (AMD EPYC)."]}}